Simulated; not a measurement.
{"formula": "Y6Sn2AsTe3", "space_group": "C2/m", "property": "orbital make-up of the electronic states", "method": {"name": "r²SCAN+rVV10, with Löwdin's projections of the states", "program": "our DFT code", "known_error": "In our tests on 61 crystals, our DFT code and VASP agreed within 0.05 eV on a centre and 1 point on a share nine times in ten, but another choice of orbitals often changes a share by 10 to 60% of itself, and typically moves a centre by 0.1 eV, or by 0.3 for an early metal's d and 0.7 for a metal's p."}, "notes": ["Our DFT code projects the states on free atoms' orbitals, made orthogonal by Löwdin's method, and our own script averages over energy, so counts and shares are approximate.", "A shell's centre is the mean energy of the middle 80% of its filled states, over all its element's atoms, and its marks are the means around their 10% and 90% points. Its count includes its share of the bonds, so a formally empty shell has one too.", "Energies are from the Fermi level, and states are counted down to −17 eV. A shell may have gaps between its marks, so its centre is a mean and needn't be a level. Weight in a distant band can pull a mark far out, and the centre too.", "Densities of states are of both spins, and are converged to about 5%, except beside narrow peaks and in dips. Those at the Fermi level are averaged over about 0.1 eV, so beside a steep edge they take in its tail.", "The rest of the states lies in shells that aren't named, such as most elements' outer s, or in no orbital, as between the atoms. Most metals' empty p shells aren't projected on, so their neighbours' counts and shares take in part of that weight.", "The d shell of Y is wide enough to take in part of the neighbours' states, so its weight in the filled states and at the Fermi level can be too high.", "These states are calculated without spin–orbit coupling, which would split Sn 5p and Te 5p."], "structure": {"cell": {"a": 18.928, "b": 4.316, "c": 8.697, "beta": 103.64}, "sites": [["Y", "4i", 0.1584, 0, 0.0875], ["Y", "4i", 0.169, 0, 0.5748], ["Y", "4i", 0.4966, 0, 0.7691], ["Sn", "4i", 0.334, 0, 0.669], ["As", "2a", 0, 0, 0], ["Te", "2c", 0, 0, 0.5], ["Te", "4i", 0.3332, 0, 0.1659]], "relaxed_in": "r²SCAN+rVV10", "starting_structure": "a guess, made by putting other elements into a known structure and scaling its cell"}, "values": {"filled_shells": {"Y 4d": {"electrons_per_atom": 2.0, "centre_eV": null, "lower_mark_eV": null, "upper_mark_eV": -0.8}, "Sn 5s": {"electrons_per_atom": 1.3, "centre_eV": -7.4, "lower_mark_eV": -7.9, "upper_mark_eV": -6.0}, "Sn 5p": {"electrons_per_atom": 3.3, "centre_eV": -1.72, "lower_mark_eV": -3.5, "upper_mark_eV": -0.9}, "As 4s": {"electrons_per_atom": 1.5, "centre_eV": -11.22, "lower_mark_eV": -11.3, "upper_mark_eV": -10.9}, "As 4p": {"electrons_per_atom": 4.0, "centre_eV": -3.15, "lower_mark_eV": -4.4, "upper_mark_eV": -2.3}, "Te 5s": {"electrons_per_atom": 1.6, "centre_eV": -12.37, "lower_mark_eV": -12.7, "upper_mark_eV": -11.9}, "Te 5p": {"electrons_per_atom": 4.6, "centre_eV": -4.03, "lower_mark_eV": -5.1, "upper_mark_eV": -2.7}}, "states_at_the_fermi_level_per_eV_per_atom": 0.21, "mean_states_per_eV_per_atom_in_ranges_from_the_fermi_level": {"−1.5 to 0 eV": 0.38, "−0.3 to 0 eV": 0.18, "0 to 0.3 eV": 0.3, "0 to 1.5 eV": 0.47}, "shares_at_the_fermi_level_percent": {"Y 4d": 77, "Sn 5p": 10, "Te 5p": 6, "As 4p": 1, "the rest": 5}, "states_at_the_fermi_level_per_eV_per_atom_of_its_element": {"Y 4d": 0.33, "Sn 5s": 0.001, "Sn 5p": 0.13, "As 4s": 0.002, "As 4p": 0.038, "Te 5s": 0.002, "Te 5p": 0.054}}, "ground_state": {"method": "r²SCAN+rVV10", "program": "our DFT code", "energy_above_hull_meV_per_atom": 11, "magnetic_order": "none"}, "notes_on_the_results": {"notes": ["Part of Y 4d lies far down, among the s bands, which pull its lower mark down to −7.9 eV, and can pull its centre too, which comes out at −2.89 eV, so neither is given as a value.", "Within 1.5 eV of the Fermi level the density of states, per eV and atom and averaged over about 0.1 eV, is highest (0.85) at the lower end of that range. Within 1.5 eV of the Fermi level it is lowest (0.12) at −0.40 eV."]}, "run_times": {"this_property": ["Our DFT code, r²SCAN+rVV10 single point with density of states (12 atoms, 405 k-points, 2,048-point k-mesh for the density of states): 2.1 min on 16 vCPUs (AMD EPYC)."]}}